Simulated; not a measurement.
{"series": "Single impacts of Ar on bare Cu(111), along the normal, aimed at point 1 of an evenly scattered sequence", "what_changes": "the impact's energy", "about": "These values are gathered from the members' own records, and the series may have further members that aren't given here. A pair of members is compared in the methods that have both. The methods disagree on it if two put it in opposite orders, each by more than any stated margin, and it's otherwise too close to tell if one is within that margin. Signs are counted likewise. A percentage is null where the mean size is within the margin. Agreement between methods doesn't show that they're right.", "quantities": [{"quantity": "the share of its energy that the projectile takes away, in %", "methods_and_checks": ["Each value is from one trajectory of a neutral atom into a slab at rest, by Born–Oppenheimer dynamics in VASP in the functional that is named. In r²SCAN this method passed our check against measured scattering and trapping of noble gases on Pt and W, which doesn't test damage or sputtering. The periodic cells are small, which can change what leaves and the damage. Such cells were tested against much larger ones with Ar, on a learned potential. Where either cell lost an atom off its top, both lost as many in about 70%. The counts of broken bonds differed by 28% of their mean. Bonds are judged by distance."], "members": [{"member": "15 eV", "note": "In r²SCAN: The Ar is reflected, and keeps 3.76 eV (25.1% of its energy). Nothing else leaves within 205 fs. No bond is left broken or new.", "r²SCAN": 25.1}, {"member": "25 eV", "note": "In r²SCAN: The Ar is reflected, and keeps 5.26 eV (21.0% of its energy). Nothing else leaves within 542 fs. No bond is left broken or new.", "r²SCAN": 21.0}, {"member": "35 eV", "note": "In r²SCAN: The Ar is reflected, and keeps 5.84 eV (16.7% of its energy). Nothing else leaves within 537 fs. No bond is left broken or new.", "r²SCAN": 16.7}, {"member": "50 eV", "note": "In r²SCAN: The Ar is reflected, and keeps 4.93 eV (9.9% of its energy). Nothing else leaves within 531 fs. Once relaxed, atoms of the slab that have moved by over 1 Å: 3 Cu (the deepest began level with the host's top), of which 2 took a like atom's place. The furthest move is 4.31 Å. Bonds between its remaining atoms that are broken: 18 Cu–Cu. New ones: 13 Cu–Cu (2.32 to 2.60 Å).", "r²SCAN": 9.9, "PBEsol": 8.2, "RPBE": 9.6}, {"member": "75 eV", "note": "In r²SCAN: The Ar is reflected, and keeps 1.63 eV (2.2% of its energy). Nothing else leaves within 466 fs. Once relaxed, atoms of the slab that have moved by over 1 Å: 9 Cu (the deepest began 2.1 Å beneath the host's top), of which 6 took a like atom's place. The furthest move is 5.04 Å. Bonds between its remaining atoms that are broken: 49 Cu–Cu. New ones: 37 Cu–Cu (2.44 to 2.59 Å). Its own record lists a doubt.", "r²SCAN": 2.2}]}, {"quantity": "the projectile's greatest depth beneath the host's highest atom, in Å", "methods_and_checks": ["Each value is from one trajectory of a neutral atom into a slab at rest, by Born–Oppenheimer dynamics in VASP in the functional that is named. In r²SCAN this method passed our check against measured scattering and trapping of noble gases on Pt and W, which doesn't test damage or sputtering."], "members": [{"member": "15 eV", "r²SCAN": -1.1}, {"member": "25 eV", "r²SCAN": -0.9}, {"member": "35 eV", "r²SCAN": -0.74}, {"member": "50 eV", "r²SCAN": -0.52, "PBEsol": -0.49, "RPBE": -0.51}, {"member": "75 eV", "note": "Its own record lists a doubt.", "r²SCAN": -0.03}]}, {"quantity": "the greatest kinetic energy of any of the slab's atoms, in eV", "methods_and_checks": ["Each value is from one trajectory of a neutral atom into a slab at rest, by Born–Oppenheimer dynamics in VASP in the functional that is named. In r²SCAN this method passed our check against measured scattering and trapping of noble gases on Pt and W, which doesn't test damage or sputtering."], "members": [{"member": "15 eV", "r²SCAN": 7.24}, {"member": "25 eV", "r²SCAN": 12.65}, {"member": "35 eV", "r²SCAN": 17.77}, {"member": "50 eV", "r²SCAN": 24.79, "PBEsol": 24.53, "RPBE": 24.68}, {"member": "75 eV", "note": "Its own record lists a doubt.", "r²SCAN": 34.89}]}, {"quantity": "the potential energy at the step with the greatest force on the projectile, in eV", "methods_and_checks": ["Single points in VASP on structures from one r²SCAN trajectory for each member, counted from the slab at rest and the projectile far away. All the methods share those structures, and what an impact leaves is partly chance, so their agreement doesn't make a jump between members a trend. No such energy has been checked against a measurement."], "members": [{"member": "15 eV", "r²SCAN": 8.93, "r²SCAN+rVV10": 8.72, "PBEsol": 8.43, "RPBE": 9.93}, {"member": "25 eV", "r²SCAN": 13.87, "r²SCAN+rVV10": 13.66, "PBEsol": 13.22, "RPBE": 14.94}, {"member": "35 eV", "r²SCAN": 18.34, "r²SCAN+rVV10": 18.12, "PBEsol": 17.58, "RPBE": 19.47}, {"member": "50 eV", "r²SCAN": 23.87, "r²SCAN+rVV10": 23.65, "PBEsol": 23.02, "RPBE": 24.98}, {"member": "75 eV", "note": "Its own record lists a doubt.", "r²SCAN": 34.05, "r²SCAN+rVV10": 33.83, "PBEsol": 33.05, "RPBE": 35.24}], "agreement": {"margin": 0.2, "all methods": {"on_each_member's_sign": {"agree": 5, "disagree": 0}, "on_each_pair's_order": {"agree": 10, "disagree": 0}}, "r²SCAN+rVV10 against r²SCAN": {"on_each_member's_sign": {"agree": 5, "disagree": 0}, "on_each_pair's_order": {"agree": 10, "disagree": 0}, "mean_difference": -0.216, "mean_absolute_difference_as_percent_of_the_mean_size": 1.1, "mean_absolute_difference_in_changes_between_members_as_percent_of_their_mean_size": 0.0}, "PBEsol against r²SCAN": {"on_each_member's_sign": {"agree": 5, "disagree": 0}, "on_each_pair's_order": {"agree": 10, "disagree": 0}, "mean_difference": -0.752, "mean_absolute_difference_as_percent_of_the_mean_size": 3.8, "mean_absolute_difference_in_changes_between_members_as_percent_of_their_mean_size": 2.0}, "RPBE against r²SCAN": {"on_each_member's_sign": {"agree": 5, "disagree": 0}, "on_each_pair's_order": {"agree": 10, "disagree": 0}, "mean_difference": 1.1, "mean_absolute_difference_as_percent_of_the_mean_size": 5.6, "mean_absolute_difference_in_changes_between_members_as_percent_of_their_mean_size": 0.7}}}, {"quantity": "the lasting energy of the relaxed slab and of all that left it, in eV", "methods_and_checks": ["Single points in VASP on structures from one r²SCAN trajectory for each member, counted from the slab at rest and the projectile far away. All the methods share those structures, and what an impact leaves is partly chance, so their agreement doesn't make a jump between members a trend. No such energy has been checked against a measurement. The periodic cells are small, which can change what leaves and the damage. Such cells were tested against much larger ones with Ar, on a learned potential. Where either cell lost an atom off its top, both lost as many in about 70%. The counts of broken bonds differed by 28% of their mean. Bonds are judged by distance."], "members": [{"member": "15 eV", "note": "No bond is left broken or new."}, {"member": "25 eV", "note": "No bond is left broken or new."}, {"member": "35 eV", "note": "No bond is left broken or new."}, {"member": "50 eV", "note": "One k-point couples the damage to its periodic images, so each method's value includes +0.22 eV, by which a shifted 2×2 mesh changes r²SCAN's on the same structures.", "r²SCAN": 1.81, "r²SCAN+rVV10": 1.89, "PBEsol": 1.93, "RPBE": 1.37}, {"member": "75 eV", "note": "One k-point couples the damage to its periodic images, so each method's value includes +0.62 eV, by which a shifted 2×2 mesh changes r²SCAN's on the same structures. Its own record lists a doubt.", "r²SCAN": 4.29, "r²SCAN+rVV10": 4.51, "PBEsol": 4.57, "RPBE": 3.31}], "agreement": {"margin": 0.3, "all methods": {"on_each_member's_sign": {"agree": 2, "disagree": 0}, "on_each_pair's_order": {"agree": 1, "disagree": 0}}, "r²SCAN+rVV10 against r²SCAN": {"on_each_member's_sign": {"agree": 2, "disagree": 0}, "on_each_pair's_order": {"agree": 1, "disagree": 0}, "mean_difference": 0.15, "mean_absolute_difference_as_percent_of_the_mean_size": 4.9, "mean_absolute_difference_in_changes_between_members_as_percent_of_their_mean_size": 5.6}, "PBEsol against r²SCAN": {"on_each_member's_sign": {"agree": 2, "disagree": 0}, "on_each_pair's_order": {"agree": 1, "disagree": 0}, "mean_difference": 0.2, "mean_absolute_difference_as_percent_of_the_mean_size": 6.6, "mean_absolute_difference_in_changes_between_members_as_percent_of_their_mean_size": 6.5}, "RPBE against r²SCAN": {"on_each_member's_sign": {"agree": 2, "disagree": 0}, "on_each_pair's_order": {"agree": 1, "disagree": 0}, "mean_difference": -0.71, "mean_absolute_difference_as_percent_of_the_mean_size": 23.3, "mean_absolute_difference_in_changes_between_members_as_percent_of_their_mean_size": 21.8}}}]}